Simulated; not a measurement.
{"title": "Ligand's substitution by a radical, on α-cristobalite SiO₂(101) with 4.9 single silanols per nm²: first SiMe₂(NMe₂)₂ binds at O–H and loses NMe₂ as HNMe₂; and in this step the radical O replaces the grafted group's NMe₂, which leaves as a radical", "sort": "ligand's substitution by a radical", "series": [{"series": "on α-cristobalite SiO₂(101) with 4.9 single silanols per nm²: first a precursor of Si binds at O–H and loses NMe₂ as HNMe₂; and in this step the radical O replaces the grafted group's NMe₂, which leaves as a radical", "what_changes": "the rest of the precursor", "here": "SiMe₂(NMe₂)₂"}, {"series": "on α-cristobalite SiO₂(101) with 4.9 single silanols per nm²: first SiMe₂(NMe₂)₂ binds at O–H and loses NMe₂ as HNMe₂; and in this step the radical O replaces the grafted group's L, which leaves as a radical", "what_changes": "which ligand L reacts", "here": "NMe₂"}, {"series": "on α-cristobalite SiO₂(101) with 4.9 single silanols per nm²: first SiMe₂(NMe₂)₂ binds at O–H and loses NMe₂ as HNMe₂; and in this step the radical R replaces the grafted group's NMe₂, which leaves as a radical", "what_changes": "the radical R", "here": "O"}], "method": "The structures were to be converged with r²SCAN+rVV10 on a slab, in VASP 6.6.1, after any search for them with a learned potential.", "no_result": "The search with the potential found no path. Nor did the potential find a product that holds together.", "run_times": ["search for the lowest product with the learned potential PET-MAD and D3(BJ), 2 runs (130 to 139 atoms): 355 to 1,372 s each on 16 vCPUs (AMD EPYC).", "first guesses at the step's saddles with the learned potential PET-MAD and D3(BJ) (139 atoms): 609 s on 16 vCPUs (AMD EPYC).", "relaxations with a learned potential, and not DFT (129 atoms): 42 s on one shared H100.", "checks of the proposed structures with the learned potential PET-MAD and D3(BJ) (139 atoms): 58 s on 8 vCPUs (Intel Xeon).", "r²SCAN+rVV10 relaxation in VASP, with the learned potential PET-MAD choosing the steps (112 atoms): 765 s on 16 vCPUs (AMD EPYC).", "r²SCAN+rVV10 single point in VASP, after a rough start in RPBE, 6 runs (112 to 129 atoms): 275 to 354 s each on 32 vCPUs (AMD EPYC).", "r²SCAN+rVV10 relaxation of a molecule in VASP, with the learned potential PET-MAD choosing the steps, 2 runs (1 to 27 atoms): 120 to 2,303 s each on 8 vCPUs (AMD EPYC).", "r²SCAN+rVV10 single point of a molecule in VASP, after a rough start in RPBE, 2 runs (1 to 27 atoms): 254 to 421 s each on 8 vCPUs (AMD EPYC).", "r²SCAN+rVV10 relaxation in VASP, with the learned potential PET-MAD choosing the steps, 5 runs (129 atoms): 314 to 1,893 s each on 32 vCPUs (AMD EPYC, Intel Xeon).", "search for the step's paths with the learned potential PET-MAD and D3(BJ) (130 atoms): 7,888 s on 16 vCPUs (AMD EPYC)."]}